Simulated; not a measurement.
{"material": "Pnnm FeP₂(010) on R-3m GeSb₂Te₄(0001)", "family": "junctions of semiconductors and insulators", "design": {"substrate": "GeSb2Te4", "film": "FeP2", "fit": 1}, "method": "One abrupt interface between two stoichiometric slabs in vacuum, at 0 K, with the film strained to the substrate. Indices are on the axes of each space group's standard setting. Each crystal was relaxed beforehand in r²SCAN+rVV10 in VASP. The learned potential PET-MAD ranked its faces and endings, and with D3 chose the arrangement, and but for magnetic metals and some other magnets set the film's thinning and inner displacements and each slab's far face, which DFT holds as they are. r²SCAN+rVV10 in our DFT code (PAW, 480 eV, dipole correction) relaxed up to 6 Å on each side of the interface, and the same atoms of each slab alone, for up to three pairs of endings. The values are those of the pair with the highest work of separation less the cost of its two cuts, which is the potential's less what the bare slabs gain in DFT. Band edges are those of the unstrained bulk crystals in HSE06, plus any spin–orbit shift, lined up by the atoms' potentials in each slab's middle, and followed to the interface along any field there. The spin–orbit shifts of GeSb₂Te₄ are HSE06's own, on that build. They're how far the whole zone's edges move, against the mean potential, when the coupling is turned on.", "check_against_measurements": {"summary": "The valence offsets were compared with published measurements on 103 pairs, whatever face was measured, and the conduction offsets on 40, many of them derived from measured gaps. They were 0.91 and 0.93 eV off (root mean square). Half of the valence offsets were within 0.38 eV, but 19 missed by over 1 eV, and the worst by 3.9 eV. Sorted afterwards, those with a face that is said to be made neutral by a partly filled plane, or with a warning of a field, did no better than predicting no change, and those with a gap of over 6 eV were about 1.2 eV off. The work and the dipole are unchecked. About a fifth of the library was added after this comparison: most of its magnets, ordered alloys and semimetals, every crystal of over 24 atoms, and those with Pr, Nd or a noble gas.", "properties": {"valence offset": {"bar": "missed, with a mean error in a change of 0.92 eV, against a bar of 0.35 and 1.76 for predicting no change", "least_change_taken_as_resolved": "0.95 eV"}, "conduction offset": {"bar": "missed, with a mean error in a change of 0.70 eV, against a bar of 0.35 and 1.42 for predicting no change", "least_change_taken_as_resolved": "0.95 eV"}}}, "known_limit": "Our DFT code often warns that a k-mesh, which is shifted off Γ, lacks the crystal's symmetry. For 107 bulk crystals with that warning, the HSE06 gaps were within 0.1 eV of VASP's. Its effect on the slabs is untested.", "warnings": ["GeSb₂Te₄ is a small ordered cell, which stands for a crystal whose mixed atoms are usually disordered. Its gap and band edges may differ from a random one's by a few tenths of an eV.", "Nothing tests how far the two crystals would react in time, or whether this interface could be grown. Other faces, endings or oxygen contents can give very different values."], "caution": "Some of these results are doubtful; see the notes after them.", "substrate": {"formula": "GeSb2Te4", "space_group": "R-3m", "lattice_lengths_A": [4.26, 4.26, 41.25], "face": "(0001)", "cells_in_the_ending": 1, "outer_planes_before_relaxing": "Te, Sb at 1.7 Å", "on_the_relaxed_bare_face": "each element's outermost atom lies at a depth of 0.0 Å for Te, 1.7 Å for Sb and 5.4 Å for Ge", "hse06_gap_eV": 0.12, "r2scan_rvv10_gap_without_spin_orbit_coupling_eV": 0.31, "spin_orbit_coupling_included": true, "bare_ionisation_energy_eV": 4.59, "bare_electron_affinity_eV": 4.46}, "film": {"formula": "FeP2", "space_group": "Pnnm", "lattice_lengths_A": [4.918, 5.621, 2.711], "face": "(010)", "cells_in_the_ending": 1, "outer_planes_before_relaxing": "P, Fe at 0.7 Å, P at 1.5 Å, P at 2.8 Å", "on_the_relaxed_bare_face": "each element's outermost atom lies at a depth of 0.0 Å for P and 0.9 Å for Fe", "note": "The lattice lengths are the unstrained crystal's, and the bare levels the strained film's.", "hse06_gap_eV": 1.53, "r2scan_rvv10_gap_without_spin_orbit_coupling_eV": 0.68, "spin_orbit_coupling_included": false, "bare_ionisation_energy_eV": 6.48, "bare_electron_affinity_eV": 4.95}, "fit": "7 cells of FeP₂(010) on 6 of GeSb₂Te₄(0001), with [10-2] along [10-10], in 94.3 Å² and 252 atoms; the film is strained by +2.9% and −1.8% in the plane and +0.1% along its normal", "values": {"valence_offset_eV": -1.05, "conduction_offset_eV": 0.36, "work_of_separation_J_per_m2": 0.32, "shortest_distance_across_A": 2.69, "interface_dipole_eV": 0.84, "alignment": "straddling (type I), with the lower conduction edge in GeSb₂Te₄ and the higher valence edge in GeSb₂Te₄"}, "standard_errors": {}, "definitions": {"valence_offset_eV": "The film's valence edge less the substrate's.", "conduction_offset_eV": "The film's conduction edge less the substrate's.", "work_of_separation_J_per_m2": "The energy to part the interface into two relaxed slabs, with the film still strained.", "shortest_distance_across_A": "The shortest distance between an atom of the substrate and one of the film.", "interface_dipole_eV": "How far joining raises the film's levels against the substrate's, from where a common vacuum level puts them."}, "search": ["the learned potential PET-MAD, with D3's dispersion, relaxed 32 placings, and has a work of separation of 0.51 J/m² for this one", "GeSb₂Te₄ ends, before relaxing and in one cell of its face, in Te, Sb at 1.7 Å", "FeP₂ ends, before relaxing and in one cell of its face, in P, Fe at 0.7 Å, P at 1.5 Å, P at 2.8 Å"], "other_endings": [], "bonding": "shortest distance across 2.69 Å (P–Te, the film's atom first); contacts within 1.17 times their covalent radii and 0.7 Å of both atoms' shortest: P–Te 2.1 per nm² at 2.69–2.85 Å", "structure": {"cell_A": [[0.0, 7.378, 0.0], [-12.78, 0.0, 0.0], [0.0, 0.0, 61.44]], "symbols": "Te Sb Te Ge Te Sb Te Te Sb Te Ge Te Sb Te Te Sb Te Ge Te Sb Te Te Sb Te Ge Te Sb Te Te Sb Te Ge Te Sb Te Te Sb Te Ge Te Sb Te Te Sb Te Ge Te Sb Te Te Sb Te Ge Te Sb Te Te Sb Te Ge Te Sb Te Te Sb Te Ge Te Sb Te Te Sb Te Ge Te Sb Te Te Sb Te Ge Te Sb Te P Fe P P Fe P P Fe P P Fe P P Fe P P Fe P P Fe P P Fe P P Fe P P Fe P P Fe P P Fe P P Fe P P Fe P P Fe P P Fe P P Fe P P Fe P P Fe P P Fe P P Fe P P Fe P P Fe P P Fe P P Fe P P Fe P P Fe P P Fe P P Fe P P Fe P P Fe P P Fe P P Fe P P Fe P P Fe P P Fe P P Fe P P Fe P P Fe P P Fe P P Fe P P Fe P P Fe P P Fe P P Fe P P Fe P P Fe P P Fe P P Fe P P Fe P P Fe P P Fe P P Fe P P Fe P P Fe P P Fe P", "substrate_atoms": 84, "positions_from_the_learned_potential_A": [[-8.52, 2.46, 6.81], [-6.38, 1.23, 8.51], [-8.52, 0.0, 10.52], [-8.52, 2.46, 12.17], [-6.39, 1.23, 13.86], [-6.39, 3.69, 15.87], [-8.52, 2.46, 17.57], [-6.39, 1.23, 20.53], [-8.52, 0.0, 22.23], [-8.52, 2.46, 24.23], [-6.39, 1.23, 25.92], [-6.35, 3.66, 27.45], [-8.48, 2.44, 29.37], [-6.57, 1.06, 31.28], [-10.65, 6.15, 6.81], [-8.51, 4.92, 8.51], [-10.65, 3.69, 10.52], [-10.65, 6.15, 12.17], [-8.52, 4.92, 13.86], [-8.52, 7.38, 15.87], [-10.65, 6.15, 17.57], [-8.52, 4.92, 20.53], [-10.65, 3.69, 22.23], [-10.65, 6.15, 24.23], [-8.52, 4.92, 25.92], [-8.48, 7.35, 27.54], [-10.66, 6.25, 29.58], [-8.54, 4.87, 31.08], [-4.26, 2.46, 6.81], [-2.12, 1.23, 8.51], [-4.26, 0.0, 10.52], [-4.26, 2.46, 12.17], [-2.13, 1.23, 13.86], [-2.13, 3.69, 15.87], [-4.26, 2.46, 17.57], [-2.13, 1.23, 20.53], [-4.26, 0.0, 22.23], [-4.26, 2.46, 24.23], [-2.13, 1.23, 25.92], [-2.18, 3.68, 27.66], [-4.25, 2.34, 29.68], [-2.2, 1.25, 31.6], [-6.39, 6.15, 6.81], [-4.25, 4.92, 8.51], [-6.39, 3.69, 10.52], [-6.39, 6.15, 12.17], [-4.26, 4.92, 13.86], [-4.26, 7.38, 15.87], [-6.39, 6.15, 17.57], [-4.26, 4.92, 20.53], [-6.39, 3.69, 22.23], [-6.39, 6.15, 24.23], [-4.26, 4.92, 25.92], [-4.21, 7.35, 27.63], [-6.31, 6.12, 29.48], [-4.35, 4.84, 31.44], [-12.78, 2.46, 6.81], [-10.64, 1.23, 8.51], [-12.78, 0.0, 10.52], [-12.78, 2.46, 12.17], [-10.65, 1.23, 13.86], [-10.65, 3.69, 15.87], [-12.78, 2.46, 17.57], [-10.65, 1.23, 20.53], [-12.78, 0.0, 22.23], [-12.78, 2.46, 24.23], [-10.65, 1.23, 25.92], [-10.74, 3.73, 27.64], [-12.74, 2.59, 29.65], [-10.46, 1.45, 31.24], [-2.13, 6.15, 6.81], [-12.77, 4.92, 8.51], [-2.13, 3.69, 10.52], [-2.13, 6.15, 12.17], [-0.0, 4.92, 13.86], [-0.0, 7.38, 15.87], [-2.13, 6.15, 17.57], [-0.0, 4.92, 20.53], [-2.13, 3.69, 22.23], [-2.13, 6.15, 24.23], [-0.0, 4.92, 25.92], [-0.06, 0.05, 27.65], [-2.14, 6.18, 29.76], [-12.58, 5.05, 31.48], [-4.34, 3.31, 54.63], [-4.09, 5.37, 53.8], [-1.96, 5.37, 53.17], [-4.66, 4.87, 51.82], [-1.3, 5.95, 51.09], [-3.4, 5.97, 50.36], [-4.32, 3.33, 49.04], [-4.03, 5.43, 48.3], [-1.92, 5.41, 47.56], [-4.66, 4.88, 46.22], [-1.3, 5.95, 45.48], [-3.41, 5.97, 44.74], [-4.32, 3.33, 43.41], [-4.03, 5.43, 42.67], [-1.92, 5.41, 41.93], [-4.66, 4.88, 40.6], [-1.3, 5.95, 39.86], [-3.41, 5.97, 39.12], [-4.31, 3.35, 37.81], [-4.03, 5.44, 37.06], [-1.92, 5.4, 36.34], [-4.71, 4.86, 35.06], [-1.33, 5.88, 34.34], [-3.39, 5.91, 33.67], [-2.51, 1.2, 54.63], [-2.26, 3.27, 53.8], [-0.13, 3.26, 53.17], [-2.84, 2.77, 51.82], [-12.25, 3.84, 51.09], [-1.58, 3.86, 50.36], [-2.5, 1.22, 49.04], [-2.21, 3.32, 48.3], [-0.09, 3.3, 47.56], [-2.83, 2.78, 46.22], [-12.25, 3.84, 45.48], [-1.58, 3.86, 44.74], [-2.5, 1.22, 43.41], [-2.21, 3.32, 42.67], [-0.09, 3.3, 41.93], [-2.83, 2.78, 40.6], [-12.25, 3.84, 39.86], [-1.58, 3.86, 39.12], [-2.49, 1.22, 37.79], [-2.21, 3.31, 37.06], [-0.1, 3.28, 36.33], [-2.88, 2.75, 35.02], [-12.35, 3.79, 34.3], [-1.67, 3.79, 33.53], [-6.17, 5.42, 54.63], [-5.91, 0.1, 53.8], [-3.78, 0.1, 53.17], [-6.49, 6.98, 51.82], [-3.12, 0.68, 51.09], [-5.23, 0.7, 50.36], [-6.15, 5.44, 49.04], [-5.86, 0.16, 48.3], [-3.74, 0.14, 47.56], [-6.48, 6.99, 46.22], [-3.12, 0.68, 45.48], [-5.23, 0.7, 44.74], [-6.15, 5.44, 43.41], [-5.86, 0.16, 42.67], [-3.74, 0.14, 41.93], [-6.48, 6.99, 40.6], [-3.12, 0.68, 39.86], [-5.23, 0.7, 39.12], [-6.14, 5.46, 37.81], [-5.85, 0.17, 37.05], [-3.74, 0.15, 36.31], [-6.53, 6.98, 35.0], [-3.15, 0.65, 34.23], [-5.26, 0.74, 33.61], [-9.82, 2.25, 54.63], [-9.56, 4.32, 53.8], [-7.43, 4.32, 53.17], [-10.14, 3.82, 51.82], [-6.77, 4.89, 51.09], [-8.88, 4.92, 50.36], [-9.8, 2.28, 49.04], [-9.51, 4.37, 48.3], [-7.4, 4.36, 47.56], [-10.13, 3.83, 46.22], [-6.77, 4.9, 45.48], [-8.89, 4.91, 44.74], [-9.8, 2.28, 43.41], [-9.51, 4.37, 42.67], [-7.4, 4.36, 41.93], [-10.13, 3.83, 40.6], [-6.77, 4.9, 39.86], [-8.89, 4.91, 39.12], [-9.8, 2.28, 37.79], [-9.52, 4.36, 37.04], [-7.39, 4.36, 36.36], [-10.23, 3.74, 34.98], [-6.81, 4.87, 34.38], [-8.89, 4.93, 33.69], [-7.99, 0.14, 54.63], [-7.74, 2.21, 53.8], [-5.61, 2.21, 53.17], [-8.31, 1.71, 51.82], [-4.95, 2.78, 51.09], [-7.05, 2.81, 50.36], [-7.97, 0.17, 49.04], [-7.68, 2.26, 48.3], [-5.57, 2.25, 47.56], [-8.31, 1.72, 46.22], [-4.95, 2.79, 45.48], [-7.06, 2.8, 44.74], [-7.97, 0.17, 43.41], [-7.68, 2.26, 42.67], [-5.57, 2.25, 41.93], [-8.31, 1.72, 40.6], [-4.95, 2.79, 39.86], [-7.06, 2.8, 39.12], [-7.96, 0.19, 37.8], [-7.69, 2.27, 37.05], [-5.57, 2.26, 36.35], [-8.36, 1.71, 34.97], [-5.0, 2.78, 34.36], [-7.08, 2.84, 33.56], [-11.64, 4.36, 54.63], [-11.39, 6.43, 53.8], [-9.26, 6.43, 53.17], [-11.97, 5.93, 51.82], [-8.6, 7.0, 51.09], [-10.7, 7.02, 50.36], [-11.62, 4.39, 49.04], [-11.34, 6.48, 48.3], [-9.22, 6.46, 47.56], [-11.96, 5.94, 46.22], [-8.6, 7.01, 45.48], [-10.71, 7.02, 44.74], [-11.62, 4.39, 43.41], [-11.34, 6.48, 42.67], [-9.22, 6.46, 41.93], [-11.96, 5.94, 40.6], [-8.6, 7.01, 39.86], [-10.71, 7.02, 39.12], [-11.62, 4.38, 37.8], [-11.34, 6.46, 37.07], [-9.23, 6.47, 36.36], [-12.01, 5.86, 35.04], [-8.65, 6.98, 34.37], [-10.75, 6.91, 33.58], [-0.69, 6.47, 54.63], [-0.44, 1.16, 53.8], [-11.09, 1.16, 53.17], [-1.01, 0.66, 51.82], [-10.43, 1.73, 51.09], [-12.53, 1.75, 50.36], [-0.67, 6.49, 49.04], [-0.38, 1.21, 48.3], [-11.05, 1.19, 47.56], [-1.01, 0.67, 46.22], [-10.43, 1.74, 45.48], [-12.54, 1.75, 44.74], [-0.67, 6.49, 43.41], [-0.38, 1.21, 42.67], [-11.05, 1.19, 41.93], [-1.01, 0.67, 40.6], [-10.43, 1.74, 39.86], [-12.54, 1.75, 39.12], [-0.66, 6.5, 37.81], [-0.39, 1.2, 37.06], [-11.06, 1.18, 36.33], [-1.04, 0.61, 35.02], [-10.5, 1.64, 34.29], [-12.62, 1.69, 33.56]], "relaxed_positions_A": [[-8.52, 2.46, 6.81], [-6.38, 1.23, 8.51], [-8.52, 0.0, 10.52], [-8.52, 2.46, 12.17], [-6.39, 1.23, 13.86], [-6.39, 3.69, 15.87], [-8.52, 2.46, 17.57], [-6.39, 1.23, 20.53], [-8.52, 0.0, 22.23], [-8.52, 2.46, 24.23], [-6.39, 1.23, 25.92], [-6.34, 3.66, 27.47], [-8.49, 2.41, 29.38], [-6.59, 1.11, 31.19], [-10.65, 6.15, 6.81], [-8.51, 4.92, 8.51], [-10.65, 3.69, 10.52], [-10.65, 6.15, 12.17], [-8.52, 4.92, 13.86], [-8.52, 7.38, 15.87], [-10.65, 6.15, 17.57], [-8.52, 4.92, 20.53], [-10.65, 3.69, 22.23], [-10.65, 6.15, 24.23], [-8.52, 4.92, 25.92], [-8.51, 7.37, 27.5], [-10.67, 6.2, 29.55], [-8.57, 4.81, 31.19], [-4.26, 2.46, 6.81], [-2.12, 1.23, 8.51], [-4.26, 0.0, 10.52], [-4.26, 2.46, 12.17], [-2.13, 1.23, 13.86], [-2.13, 3.69, 15.87], [-4.26, 2.46, 17.57], [-2.13, 1.23, 20.53], [-4.26, 0.0, 22.23], [-4.26, 2.46, 24.23], [-2.13, 1.23, 25.92], [-2.19, 3.69, 27.63], [-4.3, 2.43, 29.65], [-2.19, 1.31, 31.44], [-6.39, 6.15, 6.81], [-4.25, 4.92, 8.51], [-6.39, 3.69, 10.52], [-6.39, 6.15, 12.17], [-4.26, 4.92, 13.86], [-4.26, 7.38, 15.87], [-6.39, 6.15, 17.57], [-4.26, 4.92, 20.53], [-6.39, 3.69, 22.23], [-6.39, 6.15, 24.23], [-4.26, 4.92, 25.92], [-4.25, 7.3, 27.63], [-6.36, 6.08, 29.48], [-4.36, 4.85, 31.39], [-12.78, 2.46, 6.81], [-10.64, 1.23, 8.51], [-12.78, 0.0, 10.52], [-12.78, 2.46, 12.17], [-10.65, 1.23, 13.86], [-10.65, 3.69, 15.87], [-12.78, 2.46, 17.57], [-10.65, 1.23, 20.53], [-12.78, 0.0, 22.23], [-12.78, 2.46, 24.23], [-10.65, 1.23, 25.92], [-10.74, 3.73, 27.54], [-12.79, 2.58, 29.58], [-10.54, 1.38, 31.12], [-2.13, 6.15, 6.81], [-12.77, 4.92, 8.51], [-2.13, 3.69, 10.52], [-2.13, 6.15, 12.17], [0.0, 4.92, 13.86], [0.0, 7.38, 15.87], [-2.13, 6.15, 17.57], [0.0, 4.92, 20.53], [-2.13, 3.69, 22.23], [-2.13, 6.15, 24.23], [0.0, 4.92, 25.92], [-0.04, 0.04, 27.65], [-2.19, 6.21, 29.74], [-12.64, 5.02, 31.4], [-4.29, 3.33, 54.84], [-4.04, 5.4, 54.01], [-1.91, 5.4, 53.38], [-4.62, 4.9, 52.03], [-1.25, 5.97, 51.3], [-3.35, 5.99, 50.57], [-4.28, 3.36, 49.25], [-3.99, 5.45, 48.51], [-1.87, 5.43, 47.77], [-4.61, 4.91, 46.43], [-1.25, 5.98, 45.69], [-3.36, 5.99, 44.95], [-4.28, 3.36, 43.62], [-3.99, 5.45, 42.88], [-1.87, 5.43, 42.14], [-4.61, 4.91, 40.81], [-1.25, 5.98, 40.07], [-3.36, 5.99, 39.33], [-4.27, 3.37, 38.0], [-3.99, 5.46, 37.26], [-1.87, 5.43, 36.54], [-4.62, 4.89, 35.19], [-1.27, 5.95, 34.55], [-3.32, 6.02, 33.77], [-2.47, 1.22, 54.84], [-2.22, 3.29, 54.01], [-0.08, 3.29, 53.38], [-2.79, 2.79, 52.03], [-12.2, 3.86, 51.3], [-1.53, 3.88, 50.57], [-2.45, 1.25, 49.25], [-2.16, 3.34, 48.51], [-0.05, 3.33, 47.77], [-2.78, 2.8, 46.43], [-12.2, 3.87, 45.69], [-1.54, 3.88, 44.95], [-2.45, 1.25, 43.62], [-2.16, 3.34, 42.88], [-0.05, 3.33, 42.14], [-2.78, 2.8, 40.81], [-12.2, 3.87, 40.07], [-1.54, 3.88, 39.33], [-2.43, 1.26, 38.0], [-2.16, 3.34, 37.25], [-0.06, 3.32, 36.52], [-2.8, 2.8, 35.18], [-12.3, 3.81, 34.49], [-1.62, 3.89, 33.67], [-6.12, 5.44, 54.84], [-5.87, 0.13, 54.01], [-3.74, 0.13, 53.38], [-6.44, 7.01, 52.03], [-3.08, 0.7, 51.3], [-5.18, 0.72, 50.57], [-6.1, 5.46, 49.25], [-5.81, 0.18, 48.51], [-3.7, 0.16, 47.77], [-6.44, 7.02, 46.43], [-3.08, 0.71, 45.69], [-5.19, 0.72, 44.95], [-6.1, 5.46, 43.62], [-5.81, 0.18, 42.88], [-3.7, 0.16, 42.14], [-6.44, 7.02, 40.81], [-3.08, 0.71, 40.07], [-5.19, 0.72, 39.33], [-6.09, 5.48, 38.0], [-5.8, 0.19, 37.25], [-3.69, 0.17, 36.53], [-6.43, 7.04, 35.16], [-3.06, 0.69, 34.53], [-5.11, 0.71, 33.7], [-9.77, 2.28, 54.84], [-9.52, 4.34, 54.01], [-7.39, 4.34, 53.38], [-10.09, 3.84, 52.03], [-6.73, 4.92, 51.3], [-8.83, 4.94, 50.57], [-9.75, 2.3, 49.25], [-9.46, 4.4, 48.51], [-7.35, 4.38, 47.77], [-10.09, 3.85, 46.43], [-6.73, 4.92, 45.69], [-8.84, 4.94, 44.95], [-9.75, 2.3, 43.62], [-9.46, 4.4, 42.88], [-7.35, 4.38, 42.14], [-10.09, 3.85, 40.81], [-6.73, 4.92, 40.07], [-8.84, 4.94, 39.33], [-9.74, 2.31, 37.99], [-9.47, 4.4, 37.23], [-7.35, 4.39, 36.53], [-10.17, 3.8, 35.16], [-6.76, 4.93, 34.55], [-8.83, 5.02, 33.86], [-7.94, 0.17, 54.84], [-7.69, 2.24, 54.01], [-5.56, 2.23, 53.38], [-8.27, 1.74, 52.03], [-4.9, 2.81, 51.3], [-7.01, 2.83, 50.57], [-7.93, 0.19, 49.25], [-7.64, 2.29, 48.51], [-5.52, 2.27, 47.77], [-8.26, 1.75, 46.43], [-4.9, 2.81, 45.69], [-7.01, 2.83, 44.95], [-7.93, 0.19, 43.62], [-7.64, 2.29, 42.88], [-5.52, 2.27, 42.14], [-8.26, 1.75, 40.81], [-4.9, 2.81, 40.07], [-7.01, 2.83, 39.33], [-7.91, 0.21, 38.0], [-7.64, 2.31, 37.24], [-5.53, 2.28, 36.52], [-8.26, 1.77, 35.13], [-4.95, 2.78, 34.52], [-6.99, 2.89, 33.66], [-11.6, 4.38, 54.84], [-11.34, 6.45, 54.01], [-9.21, 6.45, 53.38], [-11.92, 5.95, 52.03], [-8.55, 7.02, 51.3], [-10.66, 7.05, 50.57], [-11.58, 4.41, 49.25], [-11.29, 6.5, 48.51], [-9.17, 6.49, 47.77], [-11.91, 5.96, 46.43], [-8.55, 7.03, 45.69], [-10.67, 7.04, 44.95], [-11.58, 4.41, 43.62], [-11.29, 6.5, 42.88], [-9.17, 6.49, 42.14], [-11.91, 5.96, 40.81], [-8.55, 7.03, 40.07], [-10.67, 7.04, 39.33], [-11.58, 4.41, 37.99], [-11.29, 6.5, 37.26], [-9.18, 6.51, 36.54], [-11.92, 5.93, 35.19], [-8.57, 7.04, 34.56], [-10.67, 6.99, 33.7], [-0.64, 6.49, 54.84], [-0.39, 1.18, 54.01], [-11.04, 1.18, 53.38], [-0.97, 0.68, 52.03], [-10.38, 1.75, 51.3], [-12.48, 1.78, 50.57], [-0.62, 6.52, 49.25], [-0.34, 1.23, 48.51], [-11.0, 1.22, 47.77], [-0.96, 0.69, 46.43], [-10.38, 1.76, 45.69], [-12.49, 1.77, 44.95], [-0.62, 6.52, 43.62], [-0.34, 1.23, 42.88], [-11.0, 1.22, 42.14], [-0.96, 0.69, 40.81], [-10.38, 1.76, 40.07], [-12.49, 1.77, 39.33], [-0.61, 6.53, 38.0], [-0.32, 1.23, 37.26], [-11.0, 1.21, 36.52], [-0.94, 0.69, 35.18], [-10.41, 1.7, 34.51], [-12.51, 1.72, 33.66]], "largest_force_eV_per_A": 0.059}, "notes_on_the_results": {"warnings": ["Spin–orbit coupling may close or invert GeSb₂Te₄'s gap, so its edges may be out by a few tenths of an eV.", "Alone, the slab of FeP₂ has states deep in its gap, as a face that isn't fully reconstructed does. Its bare levels, the dipole and the work may therefore be far from a real surface's, and so may the line-up where the crystals hardly bond.", "The joined cell has next to no gap in r²SCAN, so the offsets depend on how the states there are filled.", "The comparison with measurements had no search of the whole zone, and took every spin–orbit shift from r²SCAN, so it doesn't test how the edges of GeSb₂Te₄ and FeP₂ are found here."]}, "run_times": ["structure search with the learned potential PET-MAD and D3 (252 atoms): 409 s on 16 vCPUs (AMD EPYC).", "r²SCAN+rVV10 potentials and edges of a bulk crystal in our DFT code, 2 runs (6 to 7 atoms): 7 to 18 s each on 16 vCPUs (AMD EPYC, Intel Xeon).", "HSE06 band edges of a bulk crystal in our DFT code, 2 runs (6 to 7 atoms): 6 to 31 s each on 16 vCPUs (AMD EPYC).", "r²SCAN+rVV10 relaxation of a slab in our DFT code, 3 runs (84 to 252 atoms): 73 to 1,347 s each on 16 vCPUs (AMD EPYC, Intel Xeon).", "r²SCAN+rVV10 single point of a slab in our DFT code, 3 runs (84 to 252 atoms): 62 to 652 s each on 16 vCPUs (AMD EPYC).", "HSE06 band edges of GeSb₂Te₄, at listed points and over the zone, in our DFT code (7 atoms): 35 s on 16 vCPUs (Intel Xeon).", "HSE06 band edges of GeSb₂Te₄ over the zone, without and with spin–orbit coupling, each started from r²SCAN, in our DFT code (7 atoms): 131 s on 16 vCPUs (Intel Xeon).", "HSE06 band edges of FeP₂, at listed points and over the zone, in our DFT code (6 atoms): 11 s on 16 vCPUs (AMD EPYC)."]}